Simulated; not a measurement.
{"title": "Ar dissolved in NbO-type WN, between its sites and at its vacancies", "series": ["Ar in conducting nitrides, at vacancies", "Ar in conducting nitrides, between the sites", "Light impurities in NbO-type WN, at N vacancies", "Light impurities in NbO-type WN, at W vacancies", "Light impurities in NbO-type WN, between the sites"], "method": "Plane-wave PAW DFT in VASP 6.6.1, in a neutral periodic cell of the ideal crystal, of fixed size, with no spin–orbit coupling. The supercells have no spin, though PBEsol tested the guest's main structures for a moment. The learned potentials PET-OMat-S 1.0 and PET-MAD-S 1.6 proposed structures and shaped the optimiser's steps, and give none of the values. r²SCAN relaxed them with quicker settings: a coarse 2×2×2 k-mesh, a smearing of 0.2 eV, a cutoff of 400 eV, and softer PAW datasets, some with fewer semicore shells. Those also gave the guest's force constants, by central differences with the host held still. Its final energies are single points at 500 eV, with the recommended or harder datasets, on a 5×5×5 mesh in the coarse mesh's density (Harris's energy), extrapolated from a smearing of 0.1 eV to none. For those each structure was given any symmetry that it had within 0.1 Å, and stretched to those datasets' lattice, which was relaxed at 800 eV. r²SCAN+rVV10, PBEsol and RPBE gave single points at those structures on the coarse mesh, stretched to each one's own lattice (for r²SCAN+rVV10 only to first order, by the pressure), and take r²SCAN's correction for the mesh and its force constants. Each relaxed its own gases and elements.", "search": "Each potential relaxed the guest from starts all over the crystal and within 2.8 Å of each vacancy, and shook the lowest forms. Forms with a neighbour of another element in the vacancy, and the guest at that neighbour's site, were also sought. r²SCAN screened the unlike low ones by single points, and relaxed the likeliest. A lower form can be missed, and the guest meets no other defect or guest. Twenty random cases were searched again, harder and from another seed but with the same potentials. They gave no lower interstitial, and one trap that was 0.04 eV lower. ", "definitions": "A solution energy is that of putting one guest atom in the crystal, in the lowest form found, and is positive where that costs energy. It's static unless it has the zero-point energies, of the guest and the gas alone. At a vacancy the guest may take the empty site or lie beside it, and the removed atom joins its own pure element (N₂ gas; body-centred cubic W), so those energies are lower in a crystal that is poor in that element, and the sites are not for one equilibrium. A binding energy is that gained when an interstitial guest meets a vacancy that is already there. A solubility is the guests per host atom in equilibrium with 1 bar of each named gas, for an ideal gas and guests that don't meet. Above about −2 it only says how far the guest's activity must fall for the solution to be dilute, and any compound that the guest forms with the host would cap it. Values at a temperature count the guest's own harmonic vibrations and its equivalent places, but not the host's vibrations, expansion, melting or changes of phase, which can be worth a decade or two. A relaxation volume is the defect's swelling of the crystal at a fixed shape: the rise in the cell's pressure times its volume, over the bulk modulus for an even scaling of the perfect crystal. A free crystal's can differ much where the crystal is anisotropic or its atoms shift under pressure, and a small one even in sign. The strain energy is roughly what the even swelling would release, and hasn't been taken off.", "known_errors": "We found no sound measurement for this sort of guest and host, so these values are unchecked. In tests, a still finer mesh moved solution and binding energies by up to 0.07 eV (6%) in eight cases, harder datasets at 600 eV by up to 0.04 eV (1%) in six, and a self-consistent density moved five solution energies by up to 0.03 eV (1%). Seventeen metals' vacancies were within 3% of a second program's. The fine mesh's own correction can be 0.6 eV (20 to 60%), so the other methods, which borrow it, aren't wholly independent. The cell's size wasn't tested. Relaxation volumes come from the coarse mesh, and were up to 12% off for five interstitials, and probably about 20% for copper's vacancy, though one doubtful test gave 50%.", "doubts": ["Some of these results are doubtful; see the notes after them."], "host": {"name": "NbO-type WN", "structure": "NbO type, which is rock salt with ordered vacancies on a quarter of both sites", "space_group": "Pm-3m (221)", "r²SCAN lattice constants, Å": [4.107, 4.107, 4.107], "r²SCAN bulk modulus, under a uniform stretch with no relaxation, GPa": 372, "supercell": "96 sites, about 12 Å or more from their images", "formation energy, eV per atom": {"r²SCAN": -0.45, "r²SCAN+rVV10": -0.51, "PBEsol": -0.54, "RPBE": -0.23}, "r²SCAN mean Bader charges, e": {"W": 1.46, "N": -1.46}}, "forms": {"as an interstitial": {"solution energy, eV": {"from Ar gas": {"static": {"r²SCAN": 9.16, "r²SCAN+rVV10": 9.02, "PBEsol": 8.89, "RPBE": 9.64}, "with zero-point energies": {"r²SCAN": 9.21, "r²SCAN+rVV10": 9.07, "PBEsol": 8.94, "RPBE": 9.69}}}, "agreement": "r²SCAN, r²SCAN+rVV10, PBEsol and RPBE put the static solution energy from Ar gas from 8.89 to 9.64 eV, a spread of 8% of r²SCAN's value.", "log₁₀ of the solubility in this form": {"under Ar": {"100 °C": {"r²SCAN": -130.3, "r²SCAN+rVV10": -128.4, "PBEsol": -126.7, "RPBE": -136.7}, "400 °C": {"r²SCAN": -75.0, "r²SCAN+rVV10": -73.9, "PBEsol": -73.0, "RPBE": -78.5}, "800 °C": {"r²SCAN": -49.3, "r²SCAN+rVV10": -48.6, "PBEsol": -48.0, "RPBE": -51.5}}}, "r²SCAN's lowest form": {"form": "The guest is on a site of N, 0.24 Å from its centre. An atom of N (2.9 Å from the guest) lies off the sites, or shares one.", "guest's nearest atoms' distances, Å": {"W": [2.37, 2.37, 2.41, 2.41], "N": [2.73, 2.73, 2.74, 2.74, 2.9, 3.04, 3.04, 3.05, 3.05]}, "guest's Bader charge, e": -0.2, "guest's Bader volume, Å³": 13.7, "quanta of the guest's vibrations, meV": [11, 44, 48], "relaxation volume, Å³": 16.8, "strain energy of the fixed cell, eV": 0.29, "atoms around the guest (x y z from it, Å)": "W -0.21 -0.25 2.35; W 2.35 -0.25 -0.21; W -2.40 -0.24 0.03; W 0.03 -0.24 -2.40; N 2.06 1.79 -0.02; N -0.02 1.79 2.06; N -0.01 1.78 -2.09; N -2.09 1.78 -0.01; N 2.05 -0.23 2.05; N -0.02 -2.25 2.04; N 2.04 -2.25 -0.02; N -2.07 -2.25 -0.01; N -0.01 -2.25 -2.07; W -2.08 1.79 2.06; W 2.06 1.79 -2.08; W -2.08 1.79 -2.08; W 2.04 1.97 2.04"}}, "at the N vacancy": {"lone vacancy's formation energy, eV": {"r²SCAN": 3.07, "r²SCAN+rVV10": 3.27, "PBEsol": 3.22, "RPBE": 2.43}, "solution energy, with the making of the vacancy, eV": {"from Ar gas": {"static": {"r²SCAN": 8.65, "r²SCAN+rVV10": 8.67, "PBEsol": 8.49, "RPBE": 8.51}, "with zero-point energies": {"r²SCAN": 8.7, "r²SCAN+rVV10": 8.72, "PBEsol": 8.54, "RPBE": 8.56}}}, "binding energy, eV": {"static": {"r²SCAN": 3.58, "r²SCAN+rVV10": 3.62, "PBEsol": 3.63, "RPBE": 3.56}, "with zero-point energies": {"r²SCAN": 3.58, "r²SCAN+rVV10": 3.62, "PBEsol": 3.63, "RPBE": 3.56}}, "agreement": "r²SCAN, r²SCAN+rVV10, PBEsol and RPBE put the static binding energy from 3.56 to 3.63 eV, a spread of 2% of r²SCAN's value.", "log₁₀ of the vacancies per host atom that would trap half of the guests": {"100 °C": {"r²SCAN": -47.7, "r²SCAN+rVV10": -48.2, "PBEsol": -48.4, "RPBE": -47.4}, "400 °C": {"r²SCAN": -26.1, "r²SCAN+rVV10": -26.4, "PBEsol": -26.5, "RPBE": -26.0}, "800 °C": {"r²SCAN": -16.2, "r²SCAN+rVV10": -16.3, "PBEsol": -16.4, "RPBE": -16.1}}, "in r²SCAN": {"form": "The guest is on a site of N, 0.09 Å from its centre.", "guest's nearest atoms' distances, Å": {"W": [2.39, 2.39, 2.39, 2.39], "N": [2.82, 2.82, 2.82, 2.82, 2.94, 2.94, 2.94, 2.94]}, "guest's Bader charge, e": -0.22, "guest's Bader volume, Å³": 13.8, "quanta of the guest's vibrations, meV": [12, 45, 45], "relaxation volume, Å³": 13.4, "strain energy of the fixed cell, eV": 0.19, "atoms around the guest (x y z from it, Å)": "W 2.39 0.00 -0.09; W 0.00 2.39 -0.09; W -2.39 0.00 -0.09; W 0.00 -2.39 -0.09; N 2.06 0.00 1.92; N 0.00 2.06 1.92; N -2.06 0.00 1.92; N 0.00 -2.06 1.92; N -2.05 0.00 -2.10; N 0.00 -2.05 -2.10; N 2.05 0.00 -2.10; N 0.00 2.05 -2.10"}}, "at the W vacancy": {"lone vacancy's formation energy, eV": {"r²SCAN": 4.09, "r²SCAN+rVV10": 4.27, "PBEsol": 4.54, "RPBE": 3.71}, "solution energy, with the making of the vacancy, eV": {"from Ar gas": {"static": {"r²SCAN": 7.46, "r²SCAN+rVV10": 7.44, "PBEsol": 7.73, "RPBE": 7.79}, "with zero-point energies": {"r²SCAN": 7.51, "r²SCAN+rVV10": 7.49, "PBEsol": 7.78, "RPBE": 7.84}}}, "binding energy, eV": {"static": {"r²SCAN": 5.79, "r²SCAN+rVV10": 5.85, "PBEsol": 5.7, "RPBE": 5.56}, "with zero-point energies": {"r²SCAN": 5.79, "r²SCAN+rVV10": 5.85, "PBEsol": 5.7, "RPBE": 5.56}}, "agreement": "r²SCAN, r²SCAN+rVV10, PBEsol and RPBE put the static binding energy from 5.56 to 5.85 eV, a spread of 5% of r²SCAN's value.", "log₁₀ of the vacancies per host atom that would trap half of the guests": {"100 °C": {"r²SCAN": -78.3, "r²SCAN+rVV10": -79.1, "PBEsol": -77.2, "RPBE": -75.2}, "400 °C": {"r²SCAN": -43.5, "r²SCAN+rVV10": -43.9, "PBEsol": -42.8, "RPBE": -41.8}, "800 °C": {"r²SCAN": -27.3, "r²SCAN+rVV10": -27.6, "PBEsol": -26.9, "RPBE": -26.3}}, "in r²SCAN": {"form": "The guest is on a site of N, 0.48 Å from its centre. Site with no atom of its own within 0.7 Å: W (1.6 Å from the guest). An atom of N (2.7 Å from the guest) lies off the sites, or shares one.", "guest's nearest atoms' distances, Å": {"W": [2.41, 2.44, 2.73], "N": [2.63, 2.63, 2.68, 2.9, 2.9, 2.96, 2.96]}, "guest's Bader charge, e": -0.08, "guest's Bader volume, Å³": 15.4, "quanta of the guest's vibrations, meV": [26, 26, 46], "relaxation volume, Å³": 9.4, "strain energy of the fixed cell, eV": 0.09, "atoms around the guest (x y z from it, Å)": "W -0.55 -2.35 0.00; W -0.60 2.37 0.00; N 1.57 0.01 2.11; N 1.57 0.01 -2.11; N 1.55 2.19 0.00; W -2.73 0.05 0.00; N -0.47 -2.03 -2.02; N -0.47 -2.03 2.02; N -0.48 2.10 2.04; N -0.48 2.10 -2.04; N -2.50 0.04 -2.02; N -2.50 0.04 2.02; W 1.59 -1.99 -2.11; W 1.59 -1.99 2.11; W 1.59 1.96 2.17; W 1.59 1.96 -2.17"}}}, "notes_on_the_results": {"doubts": ["This crystal has empty places, and in the lowest interstitial at least one of its atoms has left its own site, which may take a high barrier. By the quicker settings, the guest in the undisturbed crystal lies about 2.8 eV higher, and would have a higher solution energy, a stronger binding to vacancies and perhaps a lower barrier, by up to that much.", "The fixed cell holds 0.29 eV of strain with the lowest interstitial, and in a larger one its energy would probably be lower by half of that or more."]}, "run_times": ["a perfect crystal, relaxed in r²SCAN in VASP, 3 runs (1 to 6 atoms): 75 to 415 s each on 32 vCPUs (AMD EPYC).", "a perfect crystal, relaxed in PBEsol in VASP, 2 runs (1 to 6 atoms): 55 to 109 s each on 32 vCPUs (AMD EPYC).", "a perfect crystal, relaxed in RPBE in VASP, 2 runs (1 to 6 atoms): 168 to 188 s each on 32 vCPUs (AMD EPYC).", "a perfect crystal, relaxed in r²SCAN+rVV10 in VASP, 2 runs (1 to 6 atoms): 73 to 269 s each on 32 vCPUs (AMD EPYC).", "a reference gas, relaxed in r²SCAN in VASP, with its vibrations, 2 runs (1 to 2 atoms): 55 to 351 s each on 16 vCPUs (AMD EPYC).", "a reference gas, relaxed in PBEsol in VASP, with its vibrations, 2 runs (1 to 2 atoms): 25 to 131 s each on 16 vCPUs (AMD EPYC, Intel Xeon).", "a reference gas, relaxed in RPBE in VASP, with its vibrations, 2 runs (1 to 2 atoms): 31 to 185 s each on 16 vCPUs (AMD EPYC).", "a reference gas, relaxed in r²SCAN+rVV10 in VASP, with its vibrations, 2 runs (1 to 2 atoms): 80 to 1,448 s each on 16 vCPUs (AMD EPYC, Intel Xeon).", "single points in r²SCAN and r²SCAN+rVV10 in VASP, with Bader charges by critic2, and r²SCAN's levels on the fine mesh, 7 runs (95 to 97 atoms): 2,081 to 8,039 s each on 32 vCPUs (AMD EPYC, Intel Xeon).", "a PBEsol single point in VASP, on the coarse mesh, 7 runs (95 to 97 atoms): 477 to 833 s each on 16 vCPUs (AMD EPYC, Intel Xeon).", "a RPBE single point in VASP, on the coarse mesh, 7 runs (95 to 97 atoms): 657 to 1,149 s each on 16 vCPUs (AMD EPYC, Intel Xeon).", "a search for forms and paths with the learned potential PET-OMat-S 1.0, which only proposes structures (97 atoms): 1,254 s on 8 vCPUs (Intel Xeon).", "a search for forms and paths with the learned potential PET-MAD-S 1.6, which only proposes structures (97 atoms): 3,366 s on 8 vCPUs (Intel Xeon).", "the choice of the next runs, with any further paths from the learned potential PET-OMat-S 1.0, 6 runs: 7 to 254 s each on 4 vCPUs (AMD EPYC, Intel Xeon).", "a r²SCAN single point in VASP, to screen a proposed structure, 58 runs (95 to 97 atoms): 445 to 1,771 s each on 16 vCPUs (AMD EPYC, Intel Xeon).", "a r²SCAN relaxation in VASP, with the guest's force constants, 5 runs (96 to 97 atoms): 1,551 to 4,454 s each on 32 vCPUs (AMD EPYC).", "a r²SCAN search for a saddle in VASP, with the guest's force constants and a descent to its ends (97 atoms): 2,932 s on 32 vCPUs (AMD EPYC).", "PBEsol single points in VASP, with and without spin, 4 runs (96 to 97 atoms): 1,423 to 1,509 s each on 16 vCPUs (AMD EPYC, Intel Xeon).", "a search for single sites' forms with the learned potential PET-MAD-S 1.6, which only proposes structures, 2 runs (95 atoms): 425 to 642 s each on 4 vCPUs (AMD EPYC).", "a search for single sites' forms with the learned potential PET-OMat-S 1.0, which only proposes structures, 2 runs (95 atoms): 342 to 377 s each on 4 vCPUs (AMD EPYC).", "a r²SCAN relaxation in VASP, 2 runs (95 atoms): 1,080 to 1,667 s each on 32 vCPUs (AMD EPYC).", "a search for the guest's forms at a vacancy with the learned potential PET-OMat-S 1.0, which only proposes structures, 4 runs (96 atoms): 105 to 250 s each on 8 vCPUs (AMD EPYC, Intel Xeon).", "a search for the guest's forms at a vacancy with the learned potential PET-MAD-S 1.6, which only proposes structures, 2 runs (96 atoms): 131 to 158 s each on 8 vCPUs (Intel Xeon)."]}